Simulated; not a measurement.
{"formula": "Fr2LuAgBr6", "space_group": "Fm-3m", "property": "orbital make-up of the electronic states", "method": {"name": "r²SCAN+rVV10, with Löwdin's projections of the states", "program": "our DFT code", "known_error": "In our tests on 61 crystals, our DFT code and VASP agreed within 0.05 eV on a centre and 1 point on a share nine times in ten, but another choice of orbitals often changes a share by 10 to 60% of itself, and typically moves a centre by 0.1 eV, or by 0.3 for an early metal's d and 0.7 for a metal's p."}, "notes": ["Our DFT code projects the states on free atoms' orbitals, made orthogonal by Löwdin's method, and our own script averages over energy, so counts and shares are approximate.", "A shell's centre is the mean energy of the middle 80% of its filled states, over all its element's atoms, and its marks are the means around their 10% and 90% points. Its count includes its share of the bonds, so a formally empty shell has one too.", "Energies are from the valence-band top, and states are counted down to −12 eV, or −17 for Lu 5d and Br 4p. A shell may have gaps between its marks, so its centre is a mean and needn't be a level. Weight in a distant band can pull a mark far out, and the centre too.", "The shares of the highest filled and the lowest empty state are means over any states that are degenerate with them. Those within 0.3 eV can differ, since a flatter band nearby can outweigh that state.", "The d shell of Lu is wide enough to take in part of the neighbours' states, so its weight in the filled states can be too high.", "r²SCAN puts Lu's filled 4f levels too high, so their centre is too shallow.", "These states are calculated without spin–orbit coupling, which would split Br 4p and Lu 4f.", "The remaining notes are on the crystal's structure and ground state.", "Nearly all the compounds of Fr from which the hull is built are copies of like elements' compounds, so a missing competing phase is likelier than usual.", "r²SCAN+rVV10 puts Cu's and Ag's filled d levels too high, so such a compound's gap is typically 1 to 2 eV too narrow, and can close.", "With spin–orbit coupling a gap in r²SCAN+rVV10 is usually too narrow, so it needn't be nearer the real one than the gap without."], "caution": "Some of these results are doubtful; see the notes after them.", "values": {"filled_shells": {"Ag 4d": {"electrons_per_atom": 9.9, "centre_eV": -1.89, "lower_mark_eV": -3.2, "upper_mark_eV": -0.4}, "Lu 5d": {"electrons_per_atom": 1.8, "centre_eV": null, "lower_mark_eV": null, "upper_mark_eV": -1.1}, "Lu 4f": {"electrons_per_atom": 14.0, "centre_eV": -3.87, "lower_mark_eV": -3.9, "upper_mark_eV": -3.8}, "Br 4p": {"electrons_per_atom": 5.5, "centre_eV": -1.75, "lower_mark_eV": -3.3, "upper_mark_eV": -0.7}}, "shares_within_0.3_eV_of_the_valence_band_top_percent": {"Br 4p": 57, "Ag 4d": 37, "Lu 5d": 2, "Lu 4f": 1, "the rest": 3}, "shares_within_0.3_eV_of_the_conduction_band_bottom_percent": {"Br 4p": 4, "the rest": 96}, "shares_of_the_highest_filled_state_percent": {"Br 4p": 62, "Ag 4d": 35, "Lu 4f": 1, "the rest": 2}, "shares_of_the_lowest_empty_state_percent": {"Br 4p": 1, "the rest": 99}}, "structure": {"cell": {"a": 11.106}, "sites": [["Fr", "8c", 0.25, 0.25, 0.25], ["Ag", "4a", 0, 0, 0], ["Lu", "4b", 0.5, 0.5, 0.5], ["Br", "24e", 0.2546, 0, 0]], "relaxed_in": "r²SCAN+rVV10", "starting_structure": "a guess, made by putting other elements into another crystal's structure, with its cell estimated from like compounds, by learned potentials and a fit to DFT's volumes"}, "ground_state": {"method": "r²SCAN+rVV10", "program": "our DFT code", "energy_above_hull_meV_per_atom": 0, "magnetic_order": "none"}, "notes_on_the_results": {"notes": ["Part of Lu 5d lies far down, among the s bands, which pull its lower mark down to −13.9 eV, and can pull its centre too, which comes out at −3.92 eV, so neither is given as a value.", "The rest of the states lies in shells that aren't named, such as most elements' outer s, or in no orbital, as between the atoms. At the conduction-band bottom it is so large that the named shells are a poor description. Most metals' empty p shells aren't projected on, so their neighbours' counts and shares take in part of that weight."]}, "run_times": {"this_property": ["Our DFT code, r²SCAN+rVV10 single point with density of states (10 atoms, 4×4×4 k-mesh, 9×9×9 k-mesh for the density of states): 11 s on 16 vCPUs (AMD EPYC)."]}}